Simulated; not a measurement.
{"material": "Pnma Ni₃B(011) on F-43m ZnTe(110)", "family": "metals on semiconductors and insulators", "design": {"substrate": "ZnTe", "film": "Ni3B", "fit": 1}, "method": "One abrupt interface between two stoichiometric slabs in vacuum, at 0 K, with the film strained to the substrate. Indices are on the axes of each space group's standard setting. Each crystal was relaxed beforehand in r²SCAN+rVV10 in VASP. The learned potential PET-MAD ranked its faces and endings, and with D3 chose the arrangement, and but for magnetic metals and some other magnets set the film's thinning and inner displacements and each slab's far face, which DFT holds as they are. r²SCAN+rVV10 in our DFT code (PAW, 480 eV, dipole correction) relaxed up to 6 Å on each side of the interface, and the same atoms of each slab alone, for up to three pairs of endings. The values are those of the pair with the highest work of separation less the cost of its two cuts, which is the potential's less what the bare slabs gain in DFT. Band edges are those of the unstrained bulk crystals in HSE06, plus any spin–orbit shift from r²SCAN in VASP, lined up by the atoms' potentials in each slab's middle, and followed to the interface along any field there.", "check_against_measurements": {"summary": "The barriers were compared with published measurements on 249 pairs, whatever face was measured and with a pair's two barriers related by its measured gap, and were 0.45 eV off for electrons and 0.53 for holes (root mean square), with the largest misses on wide gaps. Their differences between two substrates under one metal beat predicting none, though for electrons only narrowly without the gaps of over 5 eV, but those between two metals on one substrate didn't: they were 0.44 eV off against 0.38, though 70% of those measured at 0.2 eV or more had the right sign. The works were compared with those of 62 pairs, mostly from liquid drops on ceramics or glass and then raised by 28% (the median by which the solid metals' calculated surface energies exceed their liquids' measured surface tensions), and were 0.76 J/m² too high on average, most of all on nitrides, SiC and diamond, and their differences were worse than predicting none (1.04 against 0.54 J/m²). The dipole is unchecked. Where two metals' barriers were calculated to differ by 0.65 eV or more, the measured difference was typically a third of that, so a ranking of metals is the calculation's, and may not hold in real contacts. The 25 electron barriers that were calculated at 0.6 eV or less, with 1.5 eV or more for holes, were 0.5 eV too low on average. About a fifth of the library was added after this comparison: most of its magnets, ordered alloys and semimetals, every crystal of over 24 atoms, and those with Pr, Nd or a noble gas. Eleven electron barriers with those metals, seven of them Cr's, were then 0.77 eV off, or 0.43 without Cr on BN, which was 2.2 eV too low. Three more were stopped unfinished.", "properties": {"electron barrier": {"bar": "missed, with an error in a change of substrate of 0.63 eV, against a bar of 0.40 and 1.31 for predicting no change", "least_change_taken_as_resolved": "0.65 eV"}, "hole barrier": {"bar": "missed, with an error in a change of substrate of 0.80 eV, against a bar of 0.40 and 1.71 for predicting no change", "least_change_taken_as_resolved": "0.8 eV"}}, "failed": {"a barrier's change between two metals on one substrate": "an error of 0.44 eV, against a bar of 0.40 and 0.38 for predicting no change", "work of separation": "an error in a change of 1.04 J/m², against a bar of 0.45 and 0.54 for predicting no change"}}, "known_limit": "Against measurements of liquid metals on crystals with a gap, this method's works of separation did worse than predicting no change. They are those of ideal, clean faces, and can be many times the measured ones, above all on diamond, SiC and nitrides. Our DFT code often warns that a k-mesh, which is shifted off Γ, lacks the crystal's symmetry. For 107 bulk crystals with that warning, the HSE06 gaps were within 0.1 eV of VASP's. Its effect on the slabs is untested.", "warnings": ["Nothing tests how far the two crystals would react in time, or whether this interface could be grown. Other faces, endings or oxygen contents can give very different values."], "caution": "Some of these results are doubtful; see the notes after them.", "substrate": {"formula": "ZnTe", "space_group": "F-43m", "lattice_lengths_A": [6.085, 6.085, 6.085], "face": "(110)", "cells_in_the_ending": 1, "outer_planes_before_relaxing": "ZnTe, ZnTe at 2.2 Å", "on_the_relaxed_bare_face": "each element's outermost atom lies at a depth of 0.0 Å for Te and 0.7 Å for Zn", "hse06_gap_eV": 2.03, "r2scan_rvv10_gap_without_spin_orbit_coupling_eV": 1.83, "spin_orbit_coupling_included": true, "bare_ionisation_energy_eV": 5.37, "bare_electron_affinity_eV": 3.34}, "film": {"formula": "Ni3B", "space_group": "Pnma", "lattice_lengths_A": [5.139, 6.54, 4.328], "face": "(011)", "cells_in_the_ending": 1, "outer_planes_before_relaxing": "Ni₂, Ni₂ at 0.3 Å, B₂ at 0.7 Å, Ni₂ at 1.0 Å", "on_the_relaxed_bare_face": "each element's outermost atom lies at a depth of 0.0 Å for Ni and 0.4 Å for B", "note": "The lattice lengths are the unstrained crystal's, and the bare levels the strained film's.", "bare_work_function_eV": 4.94}, "fit": "2 cells of Ni₃B(011) on 3 of ZnTe(110), with [01-1] along [1-1-2], in 78.6 Å² and 182 atoms; the film is strained by +2.5% and −5.0% in the plane and +1.2% along its normal", "values": {"electron_barrier_eV": 1.12, "hole_barrier_eV": 0.92, "work_of_separation_J_per_m2": 1.84, "shortest_distance_across_A": 2.28, "interface_dipole_eV": 0.48}, "standard_errors": {}, "definitions": {"electron_barrier_eV": "The substrate's conduction edge less the Fermi level.", "hole_barrier_eV": "The Fermi level less the substrate's valence edge.", "work_of_separation_J_per_m2": "The energy to part the interface into two relaxed slabs, with the film still strained.", "shortest_distance_across_A": "The shortest distance between an atom of the substrate and one of the film.", "interface_dipole_eV": "How far joining raises the film's levels against the substrate's, from where a common vacuum level puts them."}, "search": ["the learned potential PET-MAD, with D3's dispersion, relaxed 64 placings of 3 pairs of endings, and has a work of separation of 1.91 J/m² for this one", "ZnTe ends, before relaxing and in one cell of its face, in ZnTe, ZnTe at 2.2 Å", "Ni₃B ends, before relaxing and in one cell of its face, in Ni₂, Ni₂ at 0.3 Å, B₂ at 0.7 Å, Ni₂ at 1.0 Å"], "other_endings": ["in the same DFT with Ni₃B ending in Ni, Ni at 0.9 Å, Ni₂ at 1.2 Å, B₂ at 1.6 Å (the cut goes through a plane of Ni₂, and leaves it partly filled, with Ni), which ranks 0.24 J/m² behind: electron barrier 1.05 eV, hole barrier 0.99 eV, dipole +0.16 eV and work of separation 1.86 J/m², with a bare work function of 4.54 eV for Ni₃B and B–Zn nearest across (its joined cell's furthest atom, of Zn, moved 1.43 Å; less sure, for a rearranged joined cell and the start of a reaction or of mixing)", "in the same DFT with Ni₃B ending in Ni₂, B₂ at 0.3 Å, Ni₂ at 0.7 Å, Ni₂ at 1.4 Å, which ranks 0.37 J/m² behind: electron barrier 1.25 eV, hole barrier 0.78 eV, dipole −0.07 eV and work of separation 1.72 J/m², with a bare work function of 4.52 eV for Ni₃B and B–Zn nearest across (its joined cell's furthest atom, of Zn, moved 1.16 Å)"], "bonding": "shortest distance across 2.28 Å (B–Zn, the film's atom first); contacts within 1.17 times their covalent radii and 0.7 Å of both atoms' shortest: B–Zn 2.5 per nm² at 2.28–2.31 Å, Ni–Te 12.7 per nm² at 2.37–2.79 Å, Ni–Zn 17.8 per nm² at 2.38–2.69 Å", "structure": {"cell_A": [[4.303, 6.085, 0.0], [-8.606, 6.085, 0.0], [0.0, 0.0, 46.08]], "symbols": "Zn Te Zn Te Zn Te Zn Te Zn Te Zn Te Zn Te Zn Te Zn Te Zn Te Zn Te Zn Te Zn Te Zn Te Zn Te Zn Te Zn Te Zn Te Zn Te Zn Te Zn Te Zn Te Zn Te Zn Te Zn Te Zn Te Zn Te Ni Ni Ni Ni B B Ni Ni Ni Ni B B Ni Ni Ni Ni Ni Ni Ni Ni B B Ni Ni Ni Ni B B Ni Ni Ni Ni Ni Ni Ni Ni B B Ni Ni Ni Ni B B Ni Ni Ni Ni Ni Ni Ni Ni B B Ni Ni Ni Ni B B Ni Ni Ni Ni Ni Ni Ni Ni B B Ni Ni Ni Ni B B Ni Ni Ni Ni Ni Ni Ni Ni B B Ni Ni Ni Ni B B Ni Ni Ni Ni Ni Ni Ni Ni B B Ni Ni Ni Ni B B Ni Ni Ni Ni Ni Ni Ni Ni B B Ni Ni Ni Ni B B Ni Ni Ni Ni", "substrate_atoms": 54, "positions_from_the_learned_potential_A": [[-4.31, 5.62, 7.62], [-2.15, 10.49, 6.89], [-2.15, 9.14, 9.15], [-4.31, 7.61, 9.25], [-4.3, 12.16, 11.4], [-2.15, 10.63, 11.36], [-2.15, 9.13, 13.52], [-4.3, 7.61, 13.52], [-4.3, 6.09, 15.67], [-2.15, 10.65, 15.67], [-2.15, 9.13, 17.83], [-4.3, 7.61, 17.83], [-4.35, 6.07, 19.96], [-2.17, 10.61, 19.97], [-2.24, 9.08, 22.1], [-4.32, 7.43, 22.23], [-4.51, 7.02, 24.91], [-3.03, 10.6, 24.13], [-4.31, 11.7, 7.62], [2.15, 4.4, 6.89], [2.15, 3.06, 9.15], [-0.0, 1.53, 9.25], [0.0, 6.07, 11.4], [2.15, 4.55, 11.36], [-6.45, 9.13, 13.52], [-0.0, 1.52, 13.52], [0.0, 0.0, 15.67], [2.15, 4.56, 15.67], [2.15, 3.04, 17.83], [-0.0, 1.52, 17.83], [-4.31, 12.08, 19.88], [2.12, 4.56, 19.99], [-6.44, 8.92, 21.94], [-0.08, 1.49, 21.97], [-0.33, 1.0, 24.53], [1.96, 4.08, 24.36], [-0.01, 5.62, 7.62], [-2.15, 4.4, 6.89], [-2.15, 3.06, 9.15], [-0.0, 7.61, 9.25], [-4.3, 6.07, 11.4], [-2.15, 4.55, 11.36], [-2.15, 3.04, 13.52], [0.0, 7.61, 13.52], [-0.0, 6.09, 15.67], [-2.15, 4.56, 15.67], [-2.15, 3.04, 17.83], [-0.0, 7.61, 17.83], [0.02, 6.17, 20.04], [-2.14, 4.68, 19.89], [-2.15, 3.1, 21.91], [0.01, 7.74, 22.27], [0.46, 8.03, 24.92], [-1.34, 4.41, 24.12], [-0.84, 2.59, 39.19], [-0.78, 7.1, 39.19], [-1.44, 9.41, 39.1], [-2.75, 5.77, 39.1], [-2.27, 3.91, 38.78], [0.95, 6.2, 38.78], [1.21, 8.16, 38.51], [-0.51, 4.81, 38.51], [-3.94, 4.17, 37.75], [-2.55, 7.76, 37.75], [-0.62, 8.44, 37.51], [-3.94, 6.23, 37.52], [-1.58, 3.16, 37.0], [0.01, 6.6, 37.0], [-1.87, 9.87, 36.7], [-2.17, 5.53, 36.7], [0.31, 4.41, 35.83], [-3.74, 2.72, 35.83], [-4.32, 5.09, 35.52], [-1.57, 7.71, 35.52], [-0.96, 5.83, 35.13], [-1.98, 1.99, 35.13], [-1.89, 3.96, 34.78], [0.87, 6.57, 34.78], [-2.7, 6.11, 34.13], [-1.14, 9.57, 34.12], [-3.61, 4.24, 33.78], [-2.6, 8.08, 33.79], [-0.26, 4.97, 33.41], [-3.02, 2.37, 33.41], [-4.89, 5.63, 33.08], [-0.86, 7.34, 33.08], [1.63, 6.29, 32.19], [-2.41, 4.58, 32.19], [-3.01, 6.95, 31.86], [-4.55, 3.47, 31.86], [0.34, 7.68, 31.49], [-0.67, 3.84, 31.48], [-0.57, 5.81, 31.14], [-2.13, 2.35, 31.15], [-1.39, 7.97, 30.49], [-4.13, 5.33, 30.49], [-2.31, 6.1, 30.12], [-1.27, 9.94, 30.11], [1.02, 6.86, 29.76], [-1.7, 4.21, 29.79], [-3.61, 7.49, 29.39], [-3.83, 3.09, 29.39], [-1.36, 2.09, 28.53], [-1.08, 6.46, 28.52], [-1.76, 8.79, 28.27], [-3.21, 5.25, 28.29], [-2.66, 3.42, 27.72], [0.61, 5.67, 27.81], [0.84, 7.61, 27.39], [-0.82, 4.2, 27.53], [-4.47, 3.65, 26.82], [-2.85, 7.09, 26.83], [-1.02, 7.85, 26.67], [-4.36, 5.65, 26.72], [-1.73, 2.56, 25.97], [-0.5, 6.06, 26.06], [-2.32, 9.21, 25.98], [-2.66, 4.87, 26.02], [-5.15, 5.63, 39.19], [-5.08, 10.15, 39.19], [2.86, 6.36, 39.1], [1.55, 2.73, 39.1], [-6.58, 6.95, 38.78], [-3.36, 9.24, 38.78], [-3.1, 11.21, 38.51], [-4.81, 7.85, 38.51], [0.36, 1.13, 37.75], [1.75, 4.71, 37.75], [3.69, 5.4, 37.51], [0.37, 3.18, 37.52], [-5.89, 6.2, 37.0], [-4.3, 9.64, 37.0], [2.44, 6.83, 36.7], [-6.48, 8.57, 36.7], [-3.99, 7.46, 35.83], [-8.05, 5.76, 35.83], [-0.01, 2.04, 35.52], [2.74, 4.66, 35.52], [-5.26, 8.87, 35.13], [-6.29, 5.04, 35.13], [-6.19, 7.0, 34.78], [-3.44, 9.62, 34.78], [1.6, 3.07, 34.13], [3.17, 6.53, 34.12], [0.69, 1.19, 33.78], [1.7, 5.04, 33.79], [-4.56, 8.02, 33.41], [-7.33, 5.41, 33.41], [-0.59, 2.59, 33.08], [-5.16, 10.38, 33.08], [-2.68, 9.33, 32.19], [-6.71, 7.63, 32.19], [1.29, 3.9, 31.86], [-0.24, 0.43, 31.86], [-3.96, 10.73, 31.49], [-4.97, 6.88, 31.48], [-4.87, 8.85, 31.14], [-6.44, 5.39, 31.15], [2.91, 4.93, 30.49], [0.18, 2.3, 30.49], [2.01, 3.05, 30.12], [3.01, 6.9, 30.13], [-3.25, 9.87, 29.78], [-5.99, 7.25, 29.76], [0.71, 4.46, 29.44], [-8.14, 6.15, 29.45], [-5.63, 5.14, 28.51], [-5.37, 9.51, 28.52], [2.54, 5.81, 28.28], [1.12, 2.25, 28.28], [-6.94, 6.48, 27.84], [-3.67, 8.72, 27.72], [-3.52, 10.71, 27.53], [-5.18, 7.35, 27.4], [-0.08, 0.69, 26.85], [1.49, 4.13, 26.85], [3.34, 4.96, 26.76], [0.08, 2.66, 26.68], [-6.21, 5.64, 26.06], [-4.75, 9.35, 25.9], [2.04, 6.2, 25.77], [-6.89, 8.03, 25.77]], "relaxed_positions_A": [[-4.31, 5.62, 7.62], [-2.15, 10.49, 6.89], [-2.15, 9.14, 9.15], [-4.31, 7.61, 9.25], [-4.3, 12.16, 11.4], [-2.15, 10.63, 11.36], [-2.15, 9.13, 13.52], [-4.3, 7.61, 13.52], [-4.3, 6.09, 15.67], [-2.15, 10.65, 15.67], [-2.15, 9.13, 17.83], [-4.3, 7.61, 17.83], [-4.36, 6.06, 19.97], [-2.17, 10.6, 19.97], [-2.25, 9.08, 22.14], [-4.31, 7.41, 22.24], [-4.51, 7.05, 24.93], [-3.06, 10.61, 24.14], [-4.31, 11.7, 7.62], [2.15, 4.4, 6.89], [2.15, 3.06, 9.15], [-0.0, 1.53, 9.25], [0.0, 6.07, 11.4], [2.15, 4.55, 11.36], [-6.45, 9.13, 13.52], [0.0, 1.52, 13.52], [0.0, 0.0, 15.67], [2.15, 4.56, 15.67], [2.15, 3.04, 17.83], [0.0, 1.52, 17.83], [-4.31, 12.08, 19.89], [2.12, 4.55, 19.98], [-6.43, 8.91, 21.94], [-0.08, 1.5, 21.95], [-0.39, 1.02, 24.51], [1.96, 4.08, 24.37], [-0.01, 5.62, 7.62], [-2.15, 4.4, 6.89], [-2.15, 3.06, 9.15], [-0.0, 7.61, 9.25], [-4.3, 6.07, 11.4], [-2.15, 4.55, 11.36], [-2.15, 3.04, 13.52], [0.0, 7.61, 13.52], [0.0, 6.09, 15.67], [-2.15, 4.56, 15.67], [-2.15, 3.04, 17.83], [0.0, 7.61, 17.83], [0.03, 6.18, 20.06], [-2.14, 4.69, 19.87], [-2.17, 3.11, 21.89], [0.0, 7.75, 22.26], [0.47, 8.0, 24.91], [-1.32, 4.34, 24.12], [-0.83, 2.6, 39.21], [-0.76, 7.11, 39.21], [-1.42, 9.42, 39.12], [-2.74, 5.78, 39.12], [-2.26, 3.92, 38.8], [0.96, 6.21, 38.8], [1.22, 8.17, 38.53], [-0.49, 4.82, 38.53], [-3.92, 4.18, 37.77], [-2.54, 7.77, 37.77], [-0.6, 8.45, 37.53], [-3.92, 6.24, 37.54], [-1.57, 3.17, 37.02], [0.02, 6.61, 37.02], [-1.85, 9.88, 36.72], [-2.16, 5.54, 36.72], [0.33, 4.42, 35.85], [-3.73, 2.73, 35.85], [-4.3, 5.1, 35.54], [-1.55, 7.72, 35.54], [-0.94, 5.84, 35.15], [-1.97, 2.0, 35.15], [-1.87, 3.97, 34.8], [0.88, 6.58, 34.8], [-2.68, 6.12, 34.15], [-1.12, 9.58, 34.14], [-3.6, 4.25, 33.8], [-2.58, 8.09, 33.81], [-0.24, 4.98, 33.43], [-3.01, 2.38, 33.43], [-4.88, 5.64, 33.1], [-0.84, 7.35, 33.1], [1.64, 6.3, 32.21], [-2.39, 4.59, 32.21], [-3.0, 6.96, 31.88], [-4.53, 3.48, 31.88], [0.36, 7.69, 31.51], [-0.65, 3.85, 31.5], [-0.56, 5.82, 31.16], [-2.12, 2.36, 31.17], [-1.37, 7.98, 30.5], [-4.11, 5.35, 30.51], [-2.29, 6.11, 30.13], [-1.26, 9.95, 30.13], [1.04, 6.86, 29.78], [-1.69, 4.22, 29.8], [-3.6, 7.5, 29.41], [-3.81, 3.09, 29.42], [-1.36, 2.07, 28.56], [-1.08, 6.46, 28.53], [-1.75, 8.81, 28.28], [-3.2, 5.25, 28.3], [-2.66, 3.41, 27.72], [0.61, 5.66, 27.78], [0.81, 7.63, 27.42], [-0.8, 4.18, 27.55], [-4.47, 3.65, 26.78], [-2.84, 7.09, 26.82], [-1.02, 7.86, 26.67], [-4.33, 5.65, 26.72], [-1.74, 2.55, 25.99], [-0.53, 6.07, 26.07], [-2.35, 9.22, 26.0], [-2.62, 4.86, 26.03], [-5.13, 5.64, 39.21], [-5.06, 10.16, 39.21], [2.88, 6.37, 39.12], [1.56, 2.74, 39.12], [-6.56, 6.96, 38.8], [-3.34, 9.25, 38.8], [-3.08, 11.21, 38.53], [-4.8, 7.86, 38.53], [0.38, 1.14, 37.77], [1.77, 4.72, 37.77], [3.7, 5.41, 37.53], [0.38, 3.19, 37.54], [-5.87, 6.21, 37.02], [-4.28, 9.65, 37.02], [2.45, 6.84, 36.72], [-6.46, 8.58, 36.72], [-3.98, 7.46, 35.85], [-8.03, 5.77, 35.85], [0.0, 2.05, 35.54], [2.75, 4.67, 35.54], [-5.25, 8.88, 35.15], [-6.27, 5.04, 35.15], [-6.18, 7.01, 34.8], [-3.42, 9.63, 34.8], [1.62, 3.08, 34.15], [3.18, 6.54, 34.14], [0.7, 1.2, 33.8], [1.72, 5.05, 33.81], [-4.54, 8.03, 33.43], [-7.31, 5.42, 33.43], [-0.58, 2.6, 33.1], [-5.15, 10.39, 33.1], [-2.66, 9.34, 32.21], [-6.7, 7.64, 32.21], [1.31, 3.91, 31.88], [-0.23, 0.44, 31.88], [-3.94, 10.74, 31.51], [-4.96, 6.89, 31.5], [-4.86, 8.86, 31.16], [-6.42, 5.4, 31.17], [2.93, 4.93, 30.51], [0.19, 2.31, 30.5], [2.02, 3.06, 30.15], [3.02, 6.91, 30.16], [-3.23, 9.88, 29.8], [-5.98, 7.26, 29.78], [0.72, 4.47, 29.45], [-8.12, 6.15, 29.45], [-5.62, 5.13, 28.52], [-5.37, 9.51, 28.55], [2.54, 5.81, 28.29], [1.12, 2.25, 28.28], [-6.94, 6.48, 27.8], [-3.67, 8.72, 27.72], [-3.53, 10.72, 27.54], [-5.16, 7.33, 27.43], [-0.1, 0.71, 26.85], [1.52, 4.11, 26.86], [3.35, 4.97, 26.75], [0.09, 2.68, 26.66], [-6.17, 5.59, 26.06], [-4.78, 9.33, 25.94], [2.01, 6.2, 25.82], [-6.87, 8.0, 25.8]], "largest_force_eV_per_A": 0.01}, "notes_on_the_results": {"warnings": ["The joined cell has rearranged, moving an atom of Zn in ZnTe by 2.1 Å, and another search could end elsewhere.", "The crystals have begun to react or mix, and the values include that. These atoms have lost at least half of their shortest bonds to their own crystal, and are bonded to the other: 2 Zn of ZnTe (from Te to B) and 2 Te of ZnTe (from Zn to Ni)."]}, "run_times": ["structure search with the learned potential PET-MAD and D3 (182 atoms): 574 s on 16 vCPUs (AMD EPYC).", "r²SCAN+rVV10 potentials and edges of a bulk crystal in our DFT code (2 atoms): 4 s on 16 vCPUs (AMD EPYC).", "HSE06 band edges of a bulk crystal in our DFT code (2 atoms): 26 s on 16 vCPUs (Intel Xeon).", "r²SCAN+rVV10 relaxation of a slab in our DFT code, 7 runs (54 to 182 atoms): 26 to 719 s each on 16 vCPUs (AMD EPYC).", "r²SCAN+rVV10 single point of a slab in our DFT code, 3 runs (182 atoms): 480 to 714 s each on 60 vCPUs (Intel Xeon).", "r²SCAN+rVV10 single point of a slab in our DFT code, 4 runs (54 to 128 atoms): 113 to 237 s each on 16 vCPUs (AMD EPYC)."]}